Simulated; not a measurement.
{"title": "Ordered monolayers of R–COOH (R = benzyl) on bare anatase TiO₂(101)", "method": "Plane-wave PAW DFT in VASP 6.6.1, at 0 K with no vibrations. rev-vdW-DF2 relaxed the structures, and r²SCAN+rVV10, optB88-vdW and BEEF-vdW are single points on those. The three vdW-DFs use VASP's recommended PAW datasets at 500 eV, and r²SCAN+rVV10 harder ones at 600 eV. The single points have real-space projectors, a dipole correction and on a metal a finer mesh of k-points than the relaxations. Smearing is Gaussian, of 0.15 eV on a metal and otherwise 0.03, and energies are extrapolated to none. At each density, rigid molecules with extended chains were packed from random starts, the learned potential PET-MAD-S with D3 relaxed and varied the best of those, and DFT relaxed the lowest few. The free molecule is the lowest of up to four conformers, with its chain extended. A second search on the potential began from the lowest arrangements of the heads and their protons that it had found with ethyl tails.", "known_errors": "This kind of calculation missed our marks against measured monolayers, each of which was compared at its measured density, or else at the one with the lowest energy per molecule. For 33 layers the change of work function was off by 0.5 to 0.6 eV (69 to 87%, by the functional), mostly too negative, which is about as poor as guessing one value. Only 8 of those were measured from a clean face, and there rev-vdW-DF2 was off by 0.4 eV (56%). The tilts of 22 were off by 23° (109%), mostly too large. The thicknesses of 13 were off by 18%, and the densities of 18 by 19%, both mostly too small. The energies are unchecked. A second, harder search of 55 random layers found a packing over 0.1 eV lower for 3 of them, by up to 0.3 eV (16%). It moved their changes of work function, which depend strongly on the packing, by about 0.14 eV (12%) on average, and by up to 1.6 eV. Finer k-points moved 16 layers' energies by at most 0.02 eV (0.3% on average). The layer is a perfect crystal with at most three molecules in its cell, on a flat face. So small a cell can space the heads unevenly, which overstates a layer's crowding. A real layer has disordered chains, domains and pinholes, and may rebuild the face, as thiolates do on Cu, Ag and Au by binding adatoms. The search started from the stated form of the head, with acidic protons free to move, so another form may be lower. No barrier to forming the layer, or to its falling apart, was calculated. The energies leave out the entropy that a gas loses on binding, and any solvent, so they don't by themselves say which density forms. ", "face": {"name": "bare anatase TiO₂(101)", "made": "The slab was cut from the bulk crystal, with 4 corrugated layers, of which the lowest is held. Its back is bare and relaxed. It keeps the lattice constants of r²SCAN+rVV10, and was relaxed again in each layer's own cell."}, "molecule": {"formula": "C₈H₈O₂", "smiles": "OC(=O)Cc1ccccc1", "R": "benzyl"}, "equation": "R–COOH → RCOO* + H*", "notation": "* marks what is on the face, and a negative energy is downhill from the clean face and the gas. The H* is on one of the face's anions. A tilt is from the face's normal, and the thickness runs from the clean face's highest atom to each molecule's highest, both other than H, and is averaged over the cell's molecules. The change of work function is that of the vacuum level over the face, against that under the slab. It leaves out band bending.", "layers": [{"molecules_per_nm²": 5.17, "area_per_molecule_Å²": 19.3, "molecules_in_the_cell": 2, "k_points": "3×3", "energy_of_the_equation_per_molecule_eV": {"rev-vdW-DF2": -1.39, "r²SCAN+rVV10": -1.58, "optB88-vdW": -1.69, "BEEF-vdW": -0.8}, "energy_per_area_in_rev-vdW-DF2_eV_per_nm²": -7.2, "change_of_work_function_eV": {"rev-vdW-DF2": -0.8, "r²SCAN+rVV10": -0.73, "optB88-vdW": -0.8, "BEEF-vdW": -0.71}, "tilt_of_each_tail_degrees": [19, 22], "thickness_Å": 7.4, "each_molecule's_bonds_to_the_face_Å": ["O–Ti 1.95", "O–Ti 1.94"], "packings_relaxed_with_the_potential": 446, "DFT's_other_packings_above_it_eV_per_molecule": [0.02, 0.02]}, {"molecules_per_nm²": 3.45, "area_per_molecule_Å²": 29.0, "molecules_in_the_cell": 2, "k_points": "2×2", "energy_of_the_equation_per_molecule_eV": {"rev-vdW-DF2": -1.71, "r²SCAN+rVV10": -1.94, "optB88-vdW": -2.01, "BEEF-vdW": -1.21}, "energy_per_area_in_rev-vdW-DF2_eV_per_nm²": -5.9, "change_of_work_function_eV": {"rev-vdW-DF2": -1.15, "r²SCAN+rVV10": -1.14, "optB88-vdW": -1.15, "BEEF-vdW": -1.07}, "tilt_of_each_tail_degrees": [69, 69], "thickness_Å": 5.8, "each_molecule's_bonds_to_the_face_Å": ["O–Ti 2.04", "O–Ti 2.02, O–Ti 2.07"], "packings_relaxed_with_the_potential": 468, "DFT's_other_packings_above_it_eV_per_molecule": [0.11, 0.21]}, {"molecules_per_nm²": 2.58, "area_per_molecule_Å²": 38.7, "molecules_in_the_cell": 1, "k_points": "3×3", "energy_of_the_equation_per_molecule_eV": {"rev-vdW-DF2": -1.74, "r²SCAN+rVV10": -1.99, "optB88-vdW": -2.04, "BEEF-vdW": -1.27}, "energy_per_area_in_rev-vdW-DF2_eV_per_nm²": -4.5, "change_of_work_function_eV": {"rev-vdW-DF2": -1.29, "r²SCAN+rVV10": -1.29, "optB88-vdW": -1.29, "BEEF-vdW": -1.23}, "tilt_of_each_tail_degrees": [74], "thickness_Å": 4.5, "each_molecule's_bonds_to_the_face_Å": ["O–Ti 2.06, O–Ti 2.09"], "packings_relaxed_with_the_potential": 227, "DFT's_other_packings_above_it_eV_per_molecule": [0.04, 0.11]}], "between_the_densities": {"molecules_per_nm²_with_the_lowest_energy_per_molecule": {"rev-vdW-DF2": 2.58, "r²SCAN+rVV10": 2.58, "optB88-vdW": 2.58, "BEEF-vdW": 2.58}, "one_density_is_within_0.05_eV_of_the_lowest_in_every_method": true, "energy_of_each_added_molecule_eV": {"from 2.58 to 3.45 per nm²": {"rev-vdW-DF2": -1.6, "r²SCAN+rVV10": -1.8, "optB88-vdW": -1.9, "BEEF-vdW": -1.0}, "from 3.45 to 5.17 per nm²": {"rev-vdW-DF2": -0.7, "r²SCAN+rVV10": -0.9, "optB88-vdW": -1.0, "BEEF-vdW": 0.0}}, "note": "An added molecule's energy is a small difference between two layers, which magnifies their errors several times."}, "structure_of_one_layer": {"molecules_per_nm²": 5.17, "cell_Å": [[1.888, 5.124, 0.0], [-7.55, 0.0, 0.0], [0.0, 0.0, 42.0]], "atoms_Å": ["O -3.78 1.53 1.00 held", "Ti -3.78 3.12 1.88 held", "O -5.66 3.63 1.66 held", "O -3.78 5.08 2.40 held", "Ti -3.78 0.34 2.41 held", "O -3.78 2.17 3.38 held", "O -5.67 5.03 4.48", "Ti -0.00 1.65 5.32", "O -5.67 2.07 5.40", "O -0.00 3.57 5.99", "Ti -5.67 3.93 6.08", "O -0.01 0.64 6.89", "O -5.67 3.56 8.05", "Ti -0.01 0.25 8.80", "O -5.67 0.65 8.94", "O -0.01 2.12 9.54", "Ti -5.68 2.49 9.69", "O -5.67 4.34 10.41", "O -5.72 2.17 11.64", "Ti -5.68 4.01 12.31", "O -0.01 4.40 12.43", "O -0.00 0.71 13.18", "Ti -5.65 1.12 13.31", "O -5.62 2.95 13.98", "O -0.00 1.53 1.00 held", "Ti -0.00 3.12 1.88 held", "O -1.89 3.63 1.66 held", "O -0.00 5.08 2.40 held", "Ti -0.00 0.34 2.41 held", "O -0.00 2.17 3.38 held", "O -1.89 5.03 4.48", "Ti -3.78 1.65 5.32", "O -1.89 2.07 5.40", "O -3.78 3.57 5.99", "Ti -1.89 3.93 6.08", "O -3.78 0.64 6.89", "O -1.90 3.56 8.05", "Ti -3.78 0.25 8.82", "O -1.90 0.65 8.93", "O -3.79 2.12 9.57", "Ti -1.90 2.50 9.68", "O -1.90 4.34 10.41", "O -1.87 2.17 11.62", "Ti -1.92 4.02 12.34", "O -3.79 4.42 12.40", "O -3.79 0.73 13.11", "Ti -1.87 1.10 13.23", "O -1.93 2.94 13.96", "O -1.99 0.56 15.10", "C -2.42 1.09 16.21", "O -2.53 2.33 16.36", "C -2.81 0.09 17.27", "C -2.28 0.28 18.67", "C -2.11 1.53 19.28", "C -1.68 1.62 20.60", "C -1.43 0.47 21.35", "C -1.59 -0.77 20.76", "C -2.01 -0.86 19.43", "H -2.56 -0.91 16.90", "H -3.92 0.13 17.32", "H -2.32 2.43 18.71", "H -1.56 2.60 21.06", "H -1.09 0.55 22.39", "H -1.37 -1.68 21.32", "H -2.14 -1.84 18.97", "O -5.66 0.43 15.12", "C -6.43 0.12 16.14", "O -7.11 -0.93 16.17", "C -6.47 1.12 17.28", "C -6.06 0.62 18.65", "C -5.78 1.57 19.64", "C -5.47 1.21 20.94", "C -5.41 -0.14 21.29", "C -5.66 -1.09 20.31", "C -5.98 -0.73 19.00", "H -7.53 1.45 17.34", "H -5.87 2.00 17.00", "H -5.82 2.63 19.37", "H -5.27 1.98 21.69", "H -5.16 -0.44 22.31", "H -5.62 -2.15 20.57", "H -6.16 -1.50 18.25", "H -5.41 3.40 14.89", "H -2.18 2.94 14.97"]}, "run_times": ["rev-vdW-DF2 relaxation of a molecule in VASP, with the learned potential PET-MAD-S choosing the steps, 2 runs (18 atoms): 328 to 359 s each on 32 vCPUs (AMD EPYC).", "single points of a molecule in VASP, in rev-vdW-DF2, optB88-vdW, BEEF-vdW (18 atoms): 261 s on 32 vCPUs (Intel Xeon).", "single points of a molecule in VASP, in r²SCAN+rVV10 (18 atoms): 386 s on 32 vCPUs (AMD EPYC).", "search over packings with the learned potential PET-MAD-S and D3, 12 runs (70 to 108 atoms): 688 to 2,167 s each on 32 vCPUs (AMD EPYC, Intel Xeon).", "rev-vdW-DF2 relaxation in VASP, with the learned potential PET-MAD-S choosing the steps, 12 runs (66 to 108 atoms): 449 to 2,744 s each on 32 vCPUs (AMD EPYC, Intel Xeon).", "rev-vdW-DF2 relaxation in VASP, with the learned potential PET-MAD-S choosing the steps, 3 runs (48 atoms): 817 to 874 s each on 16 vCPUs (AMD EPYC, Intel Xeon).", "single points in VASP, in rev-vdW-DF2, optB88-vdW, BEEF-vdW, 4 runs (66 to 108 atoms): 426 to 808 s each on 32 vCPUs (AMD EPYC, Intel Xeon).", "single points in VASP, in r²SCAN+rVV10, 5 runs (48 to 108 atoms): 958 to 1,122 s each on 32 vCPUs (AMD EPYC, Intel Xeon).", "single points in VASP, in rev-vdW-DF2, with spin, 3 runs (66 to 108 atoms): 372 to 531 s each on 32 vCPUs (AMD EPYC, Intel Xeon).", "single points in VASP, in rev-vdW-DF2, optB88-vdW, BEEF-vdW (48 atoms): 665 s on 16 vCPUs (Intel Xeon).", "search over packings with the learned potential PET-MAD-S and D3, 6 runs (59 to 66 atoms): 293 to 669 s each on 16 vCPUs (AMD EPYC, Intel Xeon)."]}